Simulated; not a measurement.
{"series": "Defects on a site of O in rutile GeO2, at the charge 0", "what_changes": "the guest", "about": "These values are gathered from the members' own records, and the series may have further members that aren't given here. A pair of members is compared in the methods that have both. The methods disagree on it if two put it in opposite orders, each by more than any stated margin, and it's otherwise too close to tell if one is within that margin. Signs are counted likewise. A percentage is null where the mean size is within the margin. Agreement between methods doesn't show that they're right.", "quantities": [{"quantity": "the relaxation volume, in Å³", "methods_and_checks": ["Plane-wave PAW DFT, from supercells' stresses, with each method on its own lattice. Against measurements, and as a share of their mean size, HSE06 missed the volumes of 12 dopants in Si, Ge, GaAs and diamond by 20% on average, the pressure shifts of 16 levels in Si, Ge, GaAs and InP by 19%, and the traceless dipoles of 6 defects in Si and diamond by 26%, with every clear sign right. Most of those levels' shifts are largely the band's own. No other host was checked, and so no oxide or nitride."], "members": [{"member": "N on a site of O", "HSE06": 2.1, "DD-r²SCAN": 2.2, "r²SCAN": 2.1}, {"member": "a vacancy of O", "HSE06": 2.2, "DD-r²SCAN": 1.4, "r²SCAN": 2.2}], "agreement": {"margin": 0.7, "all methods": {"on_each_member's_sign": {"agree": 2, "disagree": 0}, "on_each_pair's_order": {"agree": 0, "disagree": 0, "too_close_to_tell": 1}}, "DD-r²SCAN against HSE06": {"on_each_member's_sign": {"agree": 2, "disagree": 0}, "on_each_pair's_order": {"agree": 0, "disagree": 0, "too_close_to_tell": 1}, "mean_difference": -0.35, "mean_absolute_difference_as_percent_of_the_mean_size": 20.9, "mean_absolute_difference_in_changes_between_members_as_percent_of_their_mean_size": null}, "r²SCAN against HSE06": {"on_each_member's_sign": {"agree": 2, "disagree": 0}, "on_each_pair's_order": {"agree": 0, "disagree": 0, "too_close_to_tell": 1}, "mean_difference": 0.0, "mean_absolute_difference_as_percent_of_the_mean_size": 0.0, "mean_absolute_difference_in_changes_between_members_as_percent_of_their_mean_size": null}}}]}